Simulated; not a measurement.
{"series": "Adsorption of EtSH on monoclinic HfO₂(001)", "what_changes": "how the surface is ended", "about": "These values are gathered from the members' own records, and the series may have further members that aren't given here. A pair of members is compared in the methods that have both. The methods disagree on it if two put it in opposite orders, each by more than any stated margin, and it's otherwise too close to tell if one is within that margin. Signs are counted likewise. A percentage is null where the mean size is within the margin. Agreement between methods doesn't show that they're right.", "quantities": [{"quantity": "adsorption energy, in eV", "methods_and_checks": ["Plane-wave PAW DFT, with one adsorbate in a periodic slab's cell. A learned potential proposed the poses, r²SCAN+rVV10 relaxed the best, and the other functionals took its lowest structure, which they relaxed again on metals and left as it was elsewhere, so another form may be lower in them. Each value is for the lowest structure found in which the adsorbate stays whole, counted from the clean slab and the free adsorbate, and is negative for binding. A member that reacted in every start, or in effect in its lowest structure, is missing. Reactions weren't searched for and no barrier was calculated, so a member with no remark on a lower product may be only metastable too. Members can also differ in their cell, as each one's coverage shows, and unlike surfaces in their slab's thickness and in how fully they're ended."], "members": [{"member": "bare monoclinic HfO₂(001)", "note": "0.9 per nm²; S bonded to the surface's Hf at 2.72 Å, hydrogen-bonded; counted from a metastable form of the clean slab; the search also met a lower product of a reaction, at -1.99 eV in r²SCAN+rVV10; its class is unchecked against measurements", "r²SCAN+rVV10": -1.28, "rev-vdW-DF2": -1.11, "RPBE-D3": -1.0, "HSE06-D3": -1.34, "ωB97M-V": -1.23}, {"member": "fluorinated monoclinic HfO₂(001), with 7.6 bridging F per nm²", "note": "0.9 per nm²; S bonded to the surface's Hf at 2.75 Å, hydrogen-bonded; counted from a metastable form of the clean slab; its class is unchecked against measurements", "r²SCAN+rVV10": -1.2, "rev-vdW-DF2": -1.03, "RPBE-D3": -0.98, "HSE06-D3": -1.25, "ωB97M-V": -1.18}, {"member": "aminated monoclinic HfO₂(001), with 3.8 bridging NH₂ and 3.8 bridging OH per nm²", "note": "0.9 per nm²; S bonded to the surface's Hf at 2.98 Å, hydrogen-bonded; counted from a metastable form of the clean slab; its class is unchecked against measurements", "r²SCAN+rVV10": -0.72, "rev-vdW-DF2": -0.57, "RPBE-D3": -0.55, "HSE06-D3": -0.78, "ωB97M-V": -0.75}, {"member": "hydroxylated monoclinic HfO₂(001), with 7.6 bridging OH per nm²", "note": "0.9 per nm²; S bonded to the surface's Hf at 2.87 Å, hydrogen-bonded; its class is unchecked against measurements", "r²SCAN+rVV10": -0.93, "rev-vdW-DF2": -0.78, "RPBE-D3": -0.73, "HSE06-D3": -0.97, "ωB97M-V": -0.93}], "agreement": {"margin": 0.05, "all methods": {"on_each_member's_sign": {"agree": 4, "disagree": 0}, "on_each_pair's_order": {"agree": 5, "disagree": 0, "too_close_to_tell": 1}}, "rev-vdW-DF2 against r²SCAN+rVV10": {"on_each_member's_sign": {"agree": 4, "disagree": 0}, "on_each_pair's_order": {"agree": 6, "disagree": 0}, "mean_difference": 0.16, "mean_absolute_difference_as_percent_of_the_mean_size": 15.5, "mean_absolute_difference_in_changes_between_members_as_percent_of_their_mean_size": 4.1}, "RPBE-D3 against r²SCAN+rVV10": {"on_each_member's_sign": {"agree": 4, "disagree": 0}, "on_each_pair's_order": {"agree": 5, "disagree": 0, "too_close_to_tell": 1}, "mean_difference": 0.217, "mean_absolute_difference_as_percent_of_the_mean_size": 21.1, "mean_absolute_difference_in_changes_between_members_as_percent_of_their_mean_size": 17.9}, "HSE06-D3 against r²SCAN+rVV10": {"on_each_member's_sign": {"agree": 4, "disagree": 0}, "on_each_pair's_order": {"agree": 6, "disagree": 0}, "mean_difference": -0.0525, "mean_absolute_difference_as_percent_of_the_mean_size": 5.1, "mean_absolute_difference_in_changes_between_members_as_percent_of_their_mean_size": 3.6}, "ωB97M-V against r²SCAN+rVV10": {"on_each_member's_sign": {"agree": 4, "disagree": 0}, "on_each_pair's_order": {"agree": 5, "disagree": 0, "too_close_to_tell": 1}, "mean_difference": 0.01, "mean_absolute_difference_as_percent_of_the_mean_size": 2.4, "mean_absolute_difference_in_changes_between_members_as_percent_of_their_mean_size": 13.3}}}]}